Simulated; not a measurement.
{"material": "P-4m2 InGaAs₂(100) [zincblende (110)] on Fd-3m Ca₂Nb₂O₇(110)", "family": "junctions of semiconductors and insulators", "design": {"substrate": "Ca2Nb2O7", "film": "InGaAs2", "fit": 1}, "method": "One abrupt interface between two stoichiometric slabs in vacuum, at 0 K, with the film strained to the substrate. Indices are on the axes of each space group's standard setting. Each crystal was relaxed beforehand in r²SCAN+rVV10 in VASP. The learned potential PET-MAD ranked its faces and endings, and with D3 chose the arrangement, and but for magnetic metals and some other magnets set the film's thinning and inner displacements and each slab's far face, which DFT holds as they are. r²SCAN+rVV10 in our DFT code (PAW, 480 eV, dipole correction) relaxed up to 6 Å on each side of the interface, and the same atoms of each slab alone, for up to three pairs of endings. The values are those of the pair with the highest work of separation less the cost of its two cuts, which is the potential's less what the bare slabs gain in DFT. Band edges are those of the unstrained bulk crystals in HSE06, plus any spin–orbit shift from r²SCAN in VASP, lined up by the atoms' potentials in each slab's middle, and followed to the interface along any field there.", "check_against_measurements": {"summary": "The valence offsets were compared with published measurements on 103 pairs, whatever face was measured, and the conduction offsets on 40, many of them derived from measured gaps. They were 0.91 and 0.93 eV off (root mean square). Half of the valence offsets were within 0.38 eV, but 19 missed by over 1 eV, and the worst by 3.9 eV. Sorted afterwards, those with a face that is said to be made neutral by a partly filled plane, or with a warning of a field, did no better than predicting no change, and those with a gap of over 6 eV were about 1.2 eV off. The work and the dipole are unchecked. About a fifth of the library was added after this comparison: most of its magnets, ordered alloys and semimetals, every crystal of over 24 atoms, and those with Pr, Nd or a noble gas.", "properties": {"valence offset": {"bar": "missed, with a mean error in a change of 0.92 eV, against a bar of 0.35 and 1.76 for predicting no change", "least_change_taken_as_resolved": "0.95 eV"}, "conduction offset": {"bar": "missed, with a mean error in a change of 0.70 eV, against a bar of 0.35 and 1.42 for predicting no change", "least_change_taken_as_resolved": "0.95 eV"}}}, "known_limit": "Our DFT code often warns that a k-mesh, which is shifted off Γ, lacks the crystal's symmetry. For 107 bulk crystals with that warning, the HSE06 gaps were within 0.1 eV of VASP's. Its effect on the slabs is untested.", "warnings": ["Under this face, InGaAs₂'s ordered cell has planes with unlike shares of In and Ga, where a random alloy's are alike. So its bare levels and the values belong to this ordering and ending, and needn't be the alloy's.", "InGaAs₂ is a small ordered cell, which stands for a crystal whose mixed atoms are usually disordered. Its gap and band edges may differ from a random one's by a few tenths of an eV.", "Nothing tests how far the two crystals would react in time, or whether this interface could be grown. Other faces, endings or oxygen contents can give very different values."], "caution": "Some of these results are doubtful; see the notes after them.", "substrate": {"formula": "Ca2Nb2O7", "space_group": "Fd-3m", "lattice_lengths_A": [10.415, 10.415, 10.415], "face": "(110)", "cells_in_the_ending": 1, "outer_planes_before_relaxing": "O₂, CaNb at 0.4 Å, O₂ at 0.8 Å, Ca₂Nb₂O₆ at 2.3 Å (the cut goes through a plane of O₄, and leaves it partly filled, with O₂)", "on_the_relaxed_bare_face": "each element's outermost atom lies at a depth of 0.0 Å for O, 0.5 Å for Nb and 0.5 Å for Ca", "hse06_gap_eV": 2.93, "r2scan_rvv10_gap_without_spin_orbit_coupling_eV": 2.0, "spin_orbit_coupling_included": true, "bare_ionisation_energy_eV": 6.06, "bare_electron_affinity_eV": 3.14}, "film": {"formula": "InGaAs2", "space_group": "P-4m2", "lattice_lengths_A": [4.129, 4.129, 5.929], "face": "(100)", "cells_in_the_ending": 1, "outer_planes_before_relaxing": "GaAs, InAs at 2.1 Å", "on_the_relaxed_bare_face": "each element's outermost atom lies at a depth of 0.0 Å for As, 0.8 Å for Ga and 2.2 Å for In", "note": "The lattice lengths are the unstrained crystal's, and the bare levels the strained film's.", "hse06_gap_eV": 0.56, "r2scan_rvv10_gap_without_spin_orbit_coupling_eV": 0.33, "spin_orbit_coupling_included": true, "bare_ionisation_energy_eV": 5.23, "bare_electron_affinity_eV": 4.67}, "fit": "3 cells of InGaAs₂(100) on 1 of Ca₂Nb₂O₇(110), with [011] along [1-10], in 76.7 Å² and 182 atoms; the film is strained by +3.0% and +1.4% in the plane and −1.1% along its normal", "values": {"valence_offset_eV": 2.36, "conduction_offset_eV": -0.0, "work_of_separation_J_per_m2": 0.4, "shortest_distance_across_A": 1.93, "interface_dipole_eV": 1.53, "alignment": "between types I and II, as the two conduction edges are nearly level"}, "standard_errors": {}, "definitions": {"valence_offset_eV": "The film's valence edge less the substrate's.", "conduction_offset_eV": "The film's conduction edge less the substrate's.", "work_of_separation_J_per_m2": "The energy to part the interface into two relaxed slabs, with the film still strained.", "shortest_distance_across_A": "The shortest distance between an atom of the substrate and one of the film.", "interface_dipole_eV": "How far joining raises the film's levels against the substrate's, from where a common vacuum level puts them."}, "search": ["the learned potential PET-MAD, with D3's dispersion, relaxed 32 placings of 2 pairs of endings, and has a work of separation of 0.42 J/m² for this one", "Ca₂Nb₂O₇ ends, before relaxing and in one cell of its face, in O₂, CaNb at 0.4 Å, O₂ at 0.8 Å, Ca₂Nb₂O₆ at 2.3 Å (the cut goes through a plane of O₄, and leaves it partly filled, with O₂)", "InGaAs₂ ends, before relaxing and in one cell of its face, in GaAs, InAs at 2.1 Å", "InGaAs₂'s indices are on its ordered cell's axes, and its (100) is the (110) face of its parent zincblende"], "other_endings": ["in the same DFT with InGaAs₂ ending in InAs, GaAs at 2.1 Å, which ranks 0.02 J/m² behind: valence offset +1.43 eV, conduction offset −0.94 eV, dipole +0.37 eV and work of separation 0.38 J/m², with a bare ionisation energy of 5.00 eV for InGaAs₂ and In–O nearest across (its joined cell's furthest atom, of In, moved 0.58 Å)"], "bonding": "shortest distance across 1.93 Å (Ga–O, the film's atom first); contacts within 1.17 times their covalent radii and 0.7 Å of both atoms' shortest: Ga–O 1.3 per nm² at 1.93 Å, As–Ca 1.3 per nm² at 2.97 Å", "structure": {"cell_A": [[7.365, 0.0, 0.0], [0.0, 10.415, 0.0], [0.0, 0.0, 57.6]], "symbols": "O O Ca Nb O O Ca Ca Nb Nb O O O O O O O O O O Ca Ca Nb Nb O O O O Ca Ca Nb Nb O O O O O O O O O O Ca Ca Nb Nb O O O O Ca Ca Nb Nb O O O O O O O O O O Ca Ca Nb Nb O O O O Ca Ca Nb Nb O O O O O O O O O O Ca Ca Nb Nb O O O O Ca Ca Nb Nb O O O O O O O O Ca Nb O O In As Ga As In As Ga As In As Ga As In As Ga As In As Ga As In As Ga As In As Ga As In As Ga As In As Ga As In As Ga As In As Ga As In As Ga As In As Ga As In As Ga As In As Ga As In As Ga As In As Ga As In As Ga As", "substrate_atoms": 110, "positions_from_the_learned_potential_A": [[5.86, 2.87, 6.66], [1.49, 2.87, 6.65], [3.67, 4.01, 7.21], [7.36, 3.79, 7.16], [1.39, 5.42, 7.42], [5.99, 5.42, 7.42], [1.87, 1.32, 8.86], [5.48, 1.32, 8.87], [1.74, 6.42, 8.98], [5.61, 6.42, 8.98], [3.68, 2.78, 8.93], [7.36, 0.31, 9.13], [0.0, 7.29, 8.89], [3.68, 6.15, 8.61], [0.0, 3.28, 8.96], [3.68, 10.12, 8.92], [1.47, 5.23, 10.37], [2.25, 7.93, 10.14], [5.12, 7.93, 10.14], [5.89, 5.23, 10.37], [0.0, 9.17, 10.67], [3.68, 3.81, 10.9], [7.36, 3.81, 10.85], [3.68, 9.24, 10.52], [5.9, 2.68, 11.16], [5.1, 0.07, 11.19], [2.26, 0.07, 11.19], [1.46, 2.67, 11.17], [5.52, 6.51, 12.6], [1.84, 6.51, 12.6], [5.52, 1.3, 12.6], [1.84, 1.3, 12.6], [0.0, 7.81, 12.6], [3.68, 5.21, 12.6], [3.68, 2.01, 12.6], [0.0, 0.6, 12.6], [3.68, 8.41, 12.6], [0.0, 4.61, 12.6], [5.1, 0.0, 14.02], [5.94, 2.6, 14.02], [1.42, 2.6, 14.02], [2.26, 0.0, 14.02], [3.68, 3.91, 14.44], [0.0, 9.11, 14.44], [3.68, 9.11, 14.44], [0.0, 3.91, 14.44], [2.26, 7.81, 14.86], [1.42, 5.21, 14.86], [5.94, 5.21, 14.86], [5.1, 7.81, 14.86], [1.84, 1.3, 16.28], [5.52, 1.3, 16.28], [1.84, 6.51, 16.28], [5.52, 6.51, 16.28], [3.68, 2.6, 16.28], [0.0, 0.0, 16.28], [0.0, 7.22, 16.28], [3.68, 5.8, 16.28], [0.0, 3.2, 16.28], [3.68, 9.82, 16.28], [1.42, 5.21, 17.7], [2.26, 7.81, 17.7], [5.1, 7.81, 17.7], [5.94, 5.21, 17.7], [0.0, 9.11, 18.12], [3.68, 3.91, 18.12], [0.0, 3.91, 18.12], [3.68, 9.11, 18.12], [5.94, 2.6, 18.54], [5.1, 0.0, 18.54], [2.26, 0.0, 18.54], [1.42, 2.6, 18.54], [5.46, 6.65, 19.93], [1.86, 6.62, 19.84], [5.43, 1.28, 19.88], [1.79, 1.22, 19.93], [7.36, 7.86, 19.99], [3.66, 5.27, 19.92], [3.67, 2.07, 19.94], [7.35, 0.64, 19.95], [3.68, 8.48, 19.96], [0.02, 4.63, 20.01], [5.12, 0.07, 21.37], [5.92, 2.64, 21.35], [1.45, 2.65, 21.42], [2.29, 0.06, 21.35], [3.67, 3.82, 21.61], [0.0, 9.18, 21.88], [3.74, 9.27, 22.04], [7.35, 3.77, 21.75], [2.21, 7.95, 22.36], [1.51, 5.21, 22.28], [5.84, 5.25, 22.13], [5.11, 7.93, 22.34], [1.93, 1.36, 23.67], [5.53, 1.34, 23.43], [1.76, 6.52, 23.51], [5.6, 6.38, 23.55], [3.82, 2.84, 23.59], [0.05, 0.33, 23.36], [7.34, 7.27, 23.71], [3.66, 6.28, 23.97], [7.18, 3.32, 23.67], [3.72, 10.11, 23.64], [1.48, 5.53, 25.24], [5.89, 5.23, 24.98], [3.64, 4.18, 25.27], [0.33, 4.01, 25.44], [6.85, 3.67, 27.04], [1.69, 2.83, 25.52], [2.14, 4.67, 50.32], [7.16, 3.72, 50.95], [6.18, 4.42, 48.79], [3.85, 3.47, 48.76], [2.48, 4.43, 46.68], [7.31, 3.62, 46.7], [6.18, 4.42, 44.65], [3.84, 3.48, 44.65], [2.49, 4.41, 42.61], [7.33, 3.59, 42.61], [6.18, 4.42, 40.57], [3.84, 3.48, 40.57], [2.49, 4.41, 38.53], [7.33, 3.59, 38.53], [6.18, 4.42, 36.48], [3.84, 3.48, 36.49], [2.49, 4.41, 34.44], [7.33, 3.59, 34.44], [6.16, 4.43, 32.43], [3.82, 3.48, 32.38], [2.46, 4.42, 30.3], [7.33, 3.6, 30.45], [6.07, 4.49, 28.54], [3.76, 3.51, 28.22], [4.6, 8.14, 50.32], [2.25, 7.2, 50.95], [1.27, 7.89, 48.79], [6.3, 6.94, 48.76], [4.94, 7.91, 46.68], [2.4, 7.09, 46.7], [1.27, 7.9, 44.65], [6.3, 6.95, 44.65], [4.94, 7.89, 42.61], [2.42, 7.07, 42.61], [1.27, 7.9, 40.57], [6.3, 6.95, 40.57], [4.94, 7.89, 38.53], [2.42, 7.07, 38.53], [1.27, 7.9, 36.48], [6.3, 6.95, 36.49], [4.94, 7.89, 34.44], [2.42, 7.07, 34.44], [1.26, 7.9, 32.42], [6.27, 6.96, 32.37], [4.99, 7.85, 30.2], [2.45, 7.07, 30.4], [0.93, 8.11, 28.79], [6.23, 7.0, 28.03], [7.05, 1.2, 50.32], [4.71, 0.25, 50.95], [3.73, 0.95, 48.79], [1.39, 10.41, 48.76], [0.03, 0.96, 46.68], [4.86, 0.15, 46.7], [3.73, 0.95, 44.65], [1.39, 0.0, 44.65], [0.03, 0.94, 42.61], [4.88, 0.12, 42.61], [3.73, 0.95, 40.57], [1.39, 0.0, 40.57], [0.03, 0.94, 38.53], [4.88, 0.12, 38.53], [3.73, 0.95, 36.48], [1.39, 0.0, 36.49], [0.03, 0.94, 34.44], [4.88, 0.12, 34.44], [3.71, 0.95, 32.42], [1.36, 0.01, 32.37], [0.05, 0.97, 30.24], [4.9, 0.1, 30.41], [3.38, 1.14, 28.81], [1.29, 0.06, 28.06]], "relaxed_positions_A": [[5.86, 2.87, 6.66], [1.49, 2.87, 6.65], [3.67, 4.01, 7.21], [7.36, 3.79, 7.16], [1.39, 5.42, 7.42], [5.99, 5.42, 7.42], [1.87, 1.32, 8.86], [5.48, 1.32, 8.87], [1.74, 6.42, 8.98], [5.61, 6.42, 8.98], [3.68, 2.78, 8.93], [7.36, 0.31, 9.13], [0.0, 7.29, 8.89], [3.68, 6.15, 8.61], [0.0, 3.28, 8.96], [3.68, 10.12, 8.92], [1.47, 5.23, 10.37], [2.25, 7.93, 10.14], [5.12, 7.93, 10.14], [5.89, 5.23, 10.37], [0.0, 9.17, 10.67], [3.68, 3.81, 10.9], [7.36, 3.81, 10.85], [3.68, 9.24, 10.52], [5.9, 2.68, 11.16], [5.1, 0.07, 11.19], [2.26, 0.07, 11.19], [1.46, 2.67, 11.17], [5.52, 6.51, 12.6], [1.84, 6.51, 12.6], [5.52, 1.3, 12.6], [1.84, 1.3, 12.6], [0.0, 7.81, 12.6], [3.68, 5.21, 12.6], [3.68, 2.01, 12.6], [0.0, 0.6, 12.6], [3.68, 8.41, 12.6], [0.0, 4.61, 12.6], [5.1, 0.0, 14.02], [5.94, 2.6, 14.02], [1.42, 2.6, 14.02], [2.26, 0.0, 14.02], [3.68, 3.91, 14.44], [0.0, 9.11, 14.44], [3.68, 9.11, 14.44], [0.0, 3.91, 14.44], [2.26, 7.81, 14.86], [1.42, 5.21, 14.86], [5.94, 5.21, 14.86], [5.1, 7.81, 14.86], [1.84, 1.3, 16.28], [5.52, 1.3, 16.28], [1.84, 6.51, 16.28], [5.52, 6.51, 16.28], [3.68, 2.6, 16.28], [0.0, 0.0, 16.28], [0.0, 7.22, 16.28], [3.68, 5.8, 16.28], [0.0, 3.2, 16.28], [3.68, 9.82, 16.28], [1.42, 5.21, 17.7], [2.26, 7.81, 17.7], [5.1, 7.81, 17.7], [5.94, 5.21, 17.7], [0.0, 9.11, 18.12], [3.68, 3.91, 18.12], [0.0, 3.91, 18.12], [3.68, 9.11, 18.12], [5.94, 2.6, 18.54], [5.1, 0.0, 18.54], [2.26, 0.0, 18.54], [1.42, 2.6, 18.54], [5.47, 6.64, 19.95], [1.87, 6.62, 19.88], [5.44, 1.28, 19.9], [1.8, 1.23, 19.95], [7.37, 7.85, 19.97], [3.67, 5.26, 19.93], [3.67, 2.06, 19.94], [7.35, 0.63, 19.94], [3.68, 8.47, 19.95], [0.02, 4.61, 20.0], [5.12, 0.06, 21.37], [5.92, 2.64, 21.35], [1.45, 2.64, 21.42], [2.3, 0.04, 21.34], [3.68, 3.82, 21.62], [0.01, 9.17, 21.88], [3.74, 9.23, 22.05], [7.34, 3.77, 21.78], [2.22, 7.94, 22.34], [1.5, 5.22, 22.28], [5.86, 5.26, 22.14], [5.12, 7.91, 22.3], [1.93, 1.34, 23.72], [5.55, 1.31, 23.47], [1.76, 6.52, 23.53], [5.6, 6.39, 23.56], [3.82, 2.82, 23.59], [0.06, 0.31, 23.38], [7.34, 7.28, 23.7], [3.67, 6.29, 23.95], [7.18, 3.3, 23.66], [3.72, 10.08, 23.64], [1.48, 5.53, 25.22], [5.91, 5.21, 24.95], [3.64, 4.17, 25.29], [0.32, 3.99, 25.47], [6.82, 3.63, 27.02], [1.68, 2.82, 25.52], [2.12, 4.67, 50.25], [7.14, 3.73, 50.88], [6.17, 4.42, 48.72], [3.83, 3.47, 48.69], [2.47, 4.44, 46.61], [7.3, 3.62, 46.63], [6.17, 4.43, 44.58], [3.83, 3.48, 44.58], [2.47, 4.42, 42.54], [7.31, 3.6, 42.54], [6.17, 4.43, 40.5], [3.83, 3.48, 40.5], [2.47, 4.42, 38.46], [7.31, 3.6, 38.46], [6.17, 4.43, 36.42], [3.83, 3.48, 36.42], [2.47, 4.42, 34.38], [7.31, 3.6, 34.37], [6.14, 4.43, 32.38], [3.81, 3.48, 32.32], [2.45, 4.43, 30.25], [7.33, 3.59, 30.4], [6.03, 4.51, 28.54], [3.76, 3.5, 28.17], [4.58, 8.14, 50.25], [2.23, 7.2, 50.88], [1.26, 7.9, 48.72], [6.29, 6.94, 48.69], [4.92, 7.91, 46.61], [2.39, 7.1, 46.63], [1.26, 7.9, 44.58], [6.28, 6.95, 44.58], [4.92, 7.89, 42.54], [2.4, 7.07, 42.54], [1.26, 7.9, 40.5], [6.28, 6.95, 40.5], [4.92, 7.89, 38.46], [2.4, 7.07, 38.46], [1.26, 7.9, 36.42], [6.28, 6.95, 36.42], [4.92, 7.89, 34.38], [2.4, 7.07, 34.37], [1.24, 7.9, 32.36], [6.26, 6.95, 32.29], [4.98, 7.86, 30.14], [2.43, 7.08, 30.32], [0.91, 8.11, 28.7], [6.2, 6.99, 27.96], [7.03, 1.2, 50.25], [4.69, 0.25, 50.88], [3.71, 0.95, 48.72], [1.38, 10.41, 48.69], [0.01, 0.96, 46.61], [4.84, 0.15, 46.63], [3.71, 0.95, 44.58], [1.37, 0.01, 44.58], [0.01, 0.95, 42.54], [4.86, 0.12, 42.54], [3.71, 0.95, 40.5], [1.37, 0.01, 40.5], [0.01, 0.95, 38.46], [4.86, 0.12, 38.46], [3.71, 0.95, 36.42], [1.37, 0.01, 36.42], [0.01, 0.95, 34.38], [4.86, 0.12, 34.37], [3.69, 0.95, 32.36], [1.34, 0.01, 32.28], [0.04, 0.96, 30.16], [4.89, 0.1, 30.34], [3.35, 1.12, 28.74], [1.26, 0.06, 27.94]], "largest_force_eV_per_A": 0.055}, "notes_on_the_results": {"warnings": ["Ca₂Nb₂O₇'s bare levels, and so the dipole, are those of its partly filled plane, and may be far from a real surface's. So may the line-up, where the crystals hardly bond.", "The joined cell has rearranged, moving an atom of O in Ca₂Nb₂O₇ by 1.7 Å, and another search could end elsewhere."]}, "run_times": ["structure search with the learned potential PET-MAD and D3 (182 atoms): 424 s on 16 vCPUs (AMD EPYC).", "r²SCAN+rVV10 potentials and edges of a bulk crystal in our DFT code, 2 runs (4 to 22 atoms): 6 to 12 s each on 16 vCPUs (AMD EPYC).", "HSE06 band edges of a bulk crystal in our DFT code (22 atoms): 11 s on 60 vCPUs (AMD EPYC).", "HSE06 band edges of a bulk crystal in our DFT code (4 atoms): 7 s on 16 vCPUs (AMD EPYC).", "r²SCAN+rVV10 relaxation of a slab in our DFT code, 5 runs (72 to 182 atoms): 63 to 969 s each on 16 vCPUs (AMD EPYC, Intel Xeon).", "r²SCAN+rVV10 single point of a slab in our DFT code, 5 runs (72 to 182 atoms): 56 to 344 s each on 16 vCPUs (AMD EPYC, Intel Xeon)."]}